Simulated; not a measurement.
{"material": "Fm-3m Co₂MnGa(111) on P-3m1 CaZn₂P₂(0001)", "family": "metals on semiconductors and insulators", "design": {"substrate": "CaZn2P2", "film": "Co2MnGa", "fit": 1}, "method": "One abrupt interface between two stoichiometric slabs in vacuum, at 0 K, with the film strained to the substrate. Indices are on the axes of each space group's standard setting. Each crystal was relaxed beforehand in r²SCAN+rVV10 in VASP. The learned potential PET-MAD ranked its faces and endings, and with D3 chose the arrangement, and but for magnetic metals and some other magnets set the film's thinning and inner displacements and each slab's far face, which DFT holds as they are. r²SCAN+rVV10 in our DFT code (PAW, 480 eV, dipole correction) relaxed up to 6 Å on each side of the interface, and the same atoms of each slab alone, for up to three pairs of endings. The values are those of the pair with the highest work of separation less the cost of its two cuts, which is the potential's less what the bare slabs gain in DFT. Band edges are those of the unstrained bulk crystals in HSE06, plus any spin–orbit shift from r²SCAN in VASP, lined up by the atoms' potentials in each slab's middle, and followed to the interface along any field there.", "check_against_measurements": {"summary": "The barriers were compared with published measurements on 249 pairs, whatever face was measured and with a pair's two barriers related by its measured gap, and were 0.45 eV off for electrons and 0.53 for holes (root mean square), with the largest misses on wide gaps. Their differences between two substrates under one metal beat predicting none, though for electrons only narrowly without the gaps of over 5 eV, but those between two metals on one substrate didn't: they were 0.44 eV off against 0.38, though 70% of those measured at 0.2 eV or more had the right sign. The works were compared with those of 62 pairs, mostly from liquid drops on ceramics or glass and then raised by 28% (the median by which the solid metals' calculated surface energies exceed their liquids' measured surface tensions), and were 0.76 J/m² too high on average, most of all on nitrides, SiC and diamond, and their differences were worse than predicting none (1.04 against 0.54 J/m²). The dipole is unchecked. Where two metals' barriers were calculated to differ by 0.65 eV or more, the measured difference was typically a third of that, so a ranking of metals is the calculation's, and may not hold in real contacts. The 25 electron barriers that were calculated at 0.6 eV or less, with 1.5 eV or more for holes, were 0.5 eV too low on average. About a fifth of the library was added after this comparison: most of its magnets, ordered alloys and semimetals, every crystal of over 24 atoms, and those with Pr, Nd or a noble gas. Eleven electron barriers with those metals, seven of them Cr's, were then 0.77 eV off, or 0.43 without Cr on BN, which was 2.2 eV too low. Three more were stopped unfinished.", "properties": {"electron barrier": {"bar": "missed, with an error in a change of substrate of 0.63 eV, against a bar of 0.40 and 1.31 for predicting no change", "least_change_taken_as_resolved": "0.65 eV"}, "hole barrier": {"bar": "missed, with an error in a change of substrate of 0.80 eV, against a bar of 0.40 and 1.71 for predicting no change", "least_change_taken_as_resolved": "0.8 eV"}}, "failed": {"a barrier's change between two metals on one substrate": "an error of 0.44 eV, against a bar of 0.40 and 0.38 for predicting no change", "work of separation": "an error in a change of 1.04 J/m², against a bar of 0.45 and 0.54 for predicting no change"}}, "known_limit": "Against measurements of liquid metals on crystals with a gap, this method's works of separation did worse than predicting no change. They are those of ideal, clean faces, and can be many times the measured ones, above all on diamond, SiC and nitrides.", "warnings": ["r²SCAN often makes a magnetic metal's moments too large, as it may Co₂MnGa's.", "Nothing tests how far the two crystals would react in time, or whether this interface could be grown. Other faces, endings or oxygen contents can give very different values."], "substrate": {"formula": "CaZn2P2", "space_group": "P-3m1", "lattice_lengths_A": [4.004, 4.004, 6.79], "face": "(0001)", "cells_in_the_ending": 1, "outer_planes_before_relaxing": "Zn, P at 0.7 Å, Ca at 2.5 Å", "on_the_relaxed_bare_face": "each element's outermost atom lies at a depth of 0.0 Å for Zn, 0.4 Å for P and 2.3 Å for Ca", "hse06_gap_eV": 1.5, "r2scan_rvv10_gap_without_spin_orbit_coupling_eV": 1.08, "spin_orbit_coupling_included": true, "bare_ionisation_energy_eV": 4.83, "bare_electron_affinity_eV": 3.33}, "film": {"formula": "Co2MnGa", "space_group": "Fm-3m", "lattice_lengths_A": [5.66, 5.66, 5.66], "face": "(111)", "cells_in_the_ending": 1, "outer_planes_before_relaxing": "Co, Mn at 0.8 Å, Co at 1.6 Å, Ga at 2.5 Å", "on_the_relaxed_bare_face": "each element's outermost atom lies at a depth of 0.0 Å for Co, 0.8 Å for Mn and 2.4 Å for Ga", "note": "The lattice lengths are the unstrained crystal's, and the bare levels the strained film's.", "bare_work_function_eV": 4.26}, "fit": "1 cell of Co₂MnGa(111) on 1 of CaZn₂P₂(0001), with [01-1] along [11-20], in 13.9 Å² and 36 atoms; the film is strained by +0.0% and +0.0% in the plane and +0.0% along its normal", "values": {"electron_barrier_eV": 0.69, "hole_barrier_eV": 0.8, "work_of_separation_J_per_m2": 3.65, "shortest_distance_across_A": 2.41, "interface_dipole_eV": 0.23}, "standard_errors": {}, "definitions": {"electron_barrier_eV": "The substrate's conduction edge less the Fermi level.", "hole_barrier_eV": "The Fermi level less the substrate's valence edge.", "work_of_separation_J_per_m2": "The energy to part the interface into two relaxed slabs, with the film still strained.", "shortest_distance_across_A": "The shortest distance between an atom of the substrate and one of the film.", "interface_dipole_eV": "How far joining raises the film's levels against the substrate's, from where a common vacuum level puts them."}, "search": ["the learned potential PET-MAD, with D3's dispersion, relaxed 32 placings of 2 pairs of endings, and has a work of separation of 3.65 J/m² for this one", "CaZn₂P₂ ends, before relaxing and in one cell of its face, in Zn, P at 0.7 Å, Ca at 2.5 Å", "Co₂MnGa ends, before relaxing and in one cell of its face, in Co, Mn at 0.8 Å, Co at 1.6 Å, Ga at 2.5 Å", "the potential has no spin, and was given Ni in place of Co and Cr in place of Mn", "in the search, magnetic Co₂MnGa kept its bulk's structure throughout"], "other_endings": [], "bonding": "shortest distance across 2.41 Å (Mn–P, the film's atom first); contacts within 1.17 times their covalent radii and 0.7 Å of both atoms' shortest: Mn–P 7.2 per nm² at 2.41 Å, Co–Zn 28.8 per nm² at 2.42–2.43 Å, Mn–Zn 21.6 per nm² at 2.84 Å", "magnetism": ["bulk Co₂MnGa is ferromagnetic, with 0.8 µB on Co and 3.0 µB on Mn and 4.4 µB for each formula unit, which came lowest from 10 collinear starts in VASP's r²SCAN before it was relaxed, by 36 meV for each magnetic atom; longer and non-collinear orders weren't tried, and the real crystal's may differ", "in our DFT code's spheres, which differ from VASP's, its magnetic atoms nearest the interface have 3.0 µB on Mn and 1.5 µB on Co, against 3.2 µB on Mn and 1.9 µB on Co at the bare face; inside the slab they have 3.0 µB on Mn and 0.9 µB on Co", "with spins started as in the bulk, the joined cell has 19.8 µB, and its parts 21.2"], "moments_of_the_structures_atoms_bohr_magnetons": [0.0, -0.0, 0.0, 0.0, -0.0, 0.0, -0.0, 0.0, 0.0, 0.0, 0.0, -0.0, 0.0, 0.0, 0.0, 0.0, 0.0, 0.01, 0.01, -0.02, -0.09, 1.34, 3.17, 1.17, -0.07, 0.86, 2.95, 0.89, -0.07, 0.88, 2.95, 0.96, -0.08, 1.26, 2.99, 1.51], "structure": {"cell_A": [[4.004, 0.0, 0.0], [-2.002, 3.467, 0.0], [0.0, 0.0, 51.2]], "symbols": "Zn P Ca P Zn Zn P Ca P Zn Zn P Ca P Zn Zn P Ca P Zn Ga Co Mn Co Ga Co Mn Co Ga Co Mn Co Ga Co Mn Co", "substrate_atoms": 20, "positions_from_the_learned_potential_A": [[2.0, 1.16, 6.52], [-0.0, 2.31, 6.87], [2.0, 3.47, 8.79], [2.0, 1.16, 10.56], [0.0, 2.31, 11.25], [2.0, 1.16, 13.06], [0.0, 2.31, 13.76], [0.0, 0.0, 15.55], [2.0, 1.16, 17.34], [0.0, 2.31, 18.04], [2.0, 1.16, 19.85], [0.0, 2.31, 20.55], [0.0, 0.0, 22.34], [2.0, 1.16, 24.13], [0.0, 2.31, 24.83], [2.0, 1.16, 26.64], [-0.0, 2.31, 27.34], [2.0, 3.46, 29.12], [2.01, 1.15, 30.94], [0.01, 2.31, 31.59], [0.01, 0.01, 44.68], [0.01, 2.32, 43.87], [2.01, 1.17, 43.05], [0.01, 0.01, 42.23], [0.01, 2.32, 41.42], [2.01, 1.17, 40.6], [0.01, 0.01, 39.78], [0.01, 2.32, 38.97], [2.01, 1.17, 38.15], [0.01, 0.01, 37.33], [0.01, 2.32, 36.52], [2.01, 1.17, 35.7], [0.01, 0.01, 34.88], [0.01, 2.32, 34.07], [2.01, 1.17, 33.25], [0.01, 0.01, 32.43]], "relaxed_positions_A": [[2.0, 1.16, 6.52], [-0.0, 2.31, 6.87], [2.0, 3.47, 8.79], [2.0, 1.16, 10.56], [0.0, 2.31, 11.25], [2.0, 1.16, 13.06], [0.0, 2.31, 13.76], [0.0, 0.0, 15.55], [2.0, 1.16, 17.34], [0.0, 2.31, 18.04], [2.0, 1.16, 19.85], [0.0, 2.31, 20.55], [0.0, 0.0, 22.34], [2.0, 1.16, 24.13], [0.0, 2.31, 24.83], [2.0, 1.16, 26.64], [0.0, 2.31, 27.34], [2.0, 3.47, 29.11], [2.0, 1.16, 30.91], [0.0, 2.32, 31.67], [0.0, 0.01, 44.73], [0.0, 2.32, 43.91], [2.0, 1.16, 43.09], [0.0, 0.01, 42.28], [0.0, 2.32, 41.46], [2.0, 1.16, 40.64], [0.0, 0.01, 39.83], [0.0, 2.32, 39.01], [2.0, 1.16, 38.2], [0.0, 0.01, 37.38], [0.0, 2.32, 36.56], [2.0, 1.16, 35.74], [0.0, 0.01, 34.92], [0.0, 2.32, 34.1], [2.0, 1.16, 33.32], [0.0, 0.01, 32.39]], "largest_force_eV_per_A": 0.07}, "run_times": ["structure search with the learned potential PET-MAD and D3 (36 atoms): 63 s on 16 vCPUs (Intel Xeon).", "r²SCAN+rVV10 potentials and edges of a bulk crystal in our DFT code (5 atoms): 6 s on 16 vCPUs (AMD EPYC).", "HSE06 band edges of a bulk crystal in our DFT code (5 atoms): 8 s on 16 vCPUs (AMD EPYC).", "r²SCAN+rVV10 relaxation of a slab in our DFT code, 3 runs (16 to 36 atoms): 41 to 683 s each on 16 vCPUs (Intel Xeon).", "r²SCAN+rVV10 single point of a slab in our DFT code, 3 runs (16 to 36 atoms): 34 to 210 s each on 16 vCPUs (AMD EPYC, Intel Xeon)."]}